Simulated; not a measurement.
{"formula": "GeIrSe", "space_group": "P2_1/c", "property": "elastic stiffness", "method": {"name": "r²SCAN, from the stresses under strains of about 1% with the atoms relaxed, at 0 K", "program": "dft", "known_error": "In our tests of r²SCAN on semiconductors and insulators without moments, the bulk modulus was typically 6% from the measured one (167 crystals), and the shear modulus 4%, mostly too high (57)."}, "notes": ["The constants are the independent ones, in Voigt's notation, with x along a and y in the plane of a and b.", "The first three moduli are a polycrystal's, as Hill's means of Reuss's and Voigt's bounds, and they give the sound speeds and the Debye temperature. The hydrostatic bulk modulus is a single crystal's, in the limit of zero pressure. The minimum conductivity is Cahill's estimate of what vibrations alone would carry in the same solid fully disordered, at high temperature, and isn't the crystal's.", "An elastically stable crystal can still have unstable vibrations.", "The values leave out spin–orbit coupling."], "structure": {"cell": {"a": 6.155, "b": 6.15, "c": 6.263, "beta": 113.4}, "sites": [["Ge", "4e", 0.1551, 0.1416, 0.3257], ["Ir", "4e", 0.2286, 0.0035, 0.7089], ["Se", "4e", 0.3405, 0.6194, 0.6319]], "relaxed_in": "r²SCAN", "starting_structure": "a guess, made by putting other elements into another crystal's structure, and relaxing or resizing it with learned potentials"}, "values": {"bulk_modulus_GPa": 145, "shear_modulus_GPa": 89.9, "young_modulus_GPa": 224, "poisson_ratio": 0.24, "elastically_stable": true, "elastic_constants_GPa": {"C11": 249, "C12": 77.6, "C13": 81.9, "C22": 321, "C23": 80.4, "C33": 266, "C44": 84.9, "C55": 78.8, "C66": 102, "C15": 7.1, "C25": -18.1, "C35": -22.0, "C46": -24.9}, "density_g_per_cm3": 10.5, "hydrostatic_bulk_modulus_GPa": 144, "bulk_modulus_bounds_GPa": [144, 146], "shear_modulus_bounds_GPa": [87.1, 92.8], "universal_anisotropy_index": 0.35, "bulk_over_shear_modulus": 1.61, "young_moduli_along_x_y_z_GPa": [211, 281, 223], "linear_compressibilities_along_x_y_z_per_TPa": [2.58, 1.93, 2.46], "longitudinal_sound_speed_km_per_s": 5.02, "transverse_sound_speed_km_per_s": 2.93, "mean_sound_speed_km_per_s": 3.25, "debye_temperature_K": 368, "minimum_lattice_thermal_conductivity_W_per_m_K": 0.88}, "ground_state": {"method": "r²SCAN", "program": "dft", "energy_above_hull_meV_per_atom": 0, "magnetic_order": "none"}, "notes_on_the_results": {"notes": ["The remaining notes are on the crystal's structure and ground state.", "An estimate puts this formula's other structure higher. It rests on a stored DFT result in the DFT code's r²SCAN+rVV10, shifted by a fit to the scale of the DFT code's r²SCAN. Only the shift depends on a structure that a learned potential relaxed.", "At its size, the gap in r²SCAN is typically 20 to 40% too narrow, by our tests, and can be under half the real one."]}, "run_times": {"this_property": ["r²SCAN relaxation in a fixed cell for the elastic constants, 8 runs (12 atoms, 96 k-points): from 17 s to 38 s (both of those: 5 steps) on 16 vCPUs (Intel Xeon), summing to 3.5 min."]}}